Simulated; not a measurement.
{"property": "energy of slip along a plane", "host": "TiSi", "host_structure": "FeB-type", "slip": "slip by [0 0 1] on (0 1 0)", "series": ["The slip by [0 0 1] on (0 1 0) in FeB-type crystals", "Slip in FeB-type TiSi"], "definition": "It's the generalised stacking-fault energy: the excess over the perfect crystal, for each unit of area, as the crystal above a plane slips on that below. Its highest value is the unstable fault energy, and isn't a dislocation's Peierls barrier. On the straight path the atoms and the cell relax only along the normal. Its second half mirrors its first. On the free path they also relax sideways, at right angles to the vector. No atom relaxes along the vector, and the plane keeps its smallest cell, so a lower route may exist. This slip was chosen for its wide gap and short vector, and needn't be one that the crystal uses. Where the plane has unlike gaps between its layers of atoms, the curve is for one of them, which the structure shows.", "method": "r²SCAN, with plane waves and PAW, in a leaning periodic cell of 48 atoms with no vacuum, and one slip plane in its 22 Å. The learned potential PET-MAD mapped 187 shifts, up to 1.8 Å to either side of the straight path. Its lowest route gave the free path's starts. The plane waves faded out smoothly about a cutoff of 360 eV, with Gaussian smearing of 0.2 eV, and energies are taken to zero width. It was relaxed on 7×5×1 k-points, and its energy is on 11×9×2. The DFT code's search for lower electronic states ran on each final structure, on the coarser mesh, and included magnetic ones. PBEsol, RPBE and LDA repeated the highest points as single points on r²SCAN's structures, at 330, 330 and 330 eV. The structures were scaled by 0.995 for PBEsol, 1.011 for RPBE and 0.987 for LDA, which brings the pure host to that functional's own volume. There is no spin–orbit coupling, and no vibration or temperature. Neighbours are listed out to 3.02 Å, or to 1.22 times the nearest one's distance if that is more.", "known_errors": "The energy of slip hasn't been checked against measurements. Cells half as long again moved six curves' tops by 0.3% on average. A search on a wider grid, with about four times the points, found no lower unbroken path for any of 20 curves drawn at random.", "doubts": ["Some of these results are doubtful; see the notes after them."], "geometry_r2SCAN": {"vector_in_the_printed_cells_ang": [-4.99, 0.0, 0.0], "its_length_ang": 4.99, "gap_between_the_atomic_planes_ang": 1.816}, "straight_path": {"highest_energy_mJ_per_m2": {"r2SCAN": 2256, "PBEsol": 2265, "RPBE": 2027, "LDA": 2346}, "agreement": "The methods agree on the sign. They span 319, or 14% of their mean size.", "its_share_of_the_vector": 0.31, "steepest_slope_r2SCAN_GPa": 22.75, "curve_r2SCAN": {"share_of_the_vector": [0.062, 0.125, 0.188, 0.25, 0.312, 0.375, 0.438, 0.5], "energy_mJ_per_m2": [250, 863, 1553, 2078, 2256, 2213, 2138, 2112], "restoring_stress_GPa": [15.11, 22.27, 20.28, 11.73, 0.9, -2.59, -1.68, 0.0], "expansion_along_the_normal_ang": [0.03, 0.12, 0.24, 0.37, 0.45, 0.48, 0.49, 0.5], "largest_moment_muB": [0.0, 0.0, 0.0, 0.19, 0.48, 0.53, 0.56, 0.57], "shortest_distance_across_the_plane_ang": ["Si–Si 2.28", "Si–Si 2.23", "Si–Si 2.24", "Si–Si 2.29", "Si–Si 2.32", "Si–Si 2.35", "Si–Si 2.37", "Si–Si 2.41"]}, "at_the_highest_point_r2SCAN": {"on_the_coarser_mesh_mJ_per_m2": 2258, "nearest_inequivalent_atoms": [{"element": "Si", "height_ang": -1.22, "neighbours_ang": "1 Si at 2.324, 1 Si at 2.409, 2 Ti at 2.563, 1 Ti at 2.579, 1 Ti at 2.717, 1 Ti at 2.756", "bader_charge_e": -1.0, "moment_muB": 0.0}, {"element": "Si", "height_ang": -1.08, "neighbours_ang": "1 Si at 2.489, 1 Ti at 2.569, 1 Ti at 2.631, 1 Ti at 2.663, 1 Ti at 2.680, 1 Ti at 2.723, 1 Ti at 2.764, 1 Si at 2.857", "bader_charge_e": -1.07, "moment_muB": -0.01}, {"element": "Si", "height_ang": 0.89, "neighbours_ang": "1 Si at 2.489, 1 Ti at 2.569, 1 Ti at 2.631, 1 Ti at 2.663, 1 Ti at 2.680, 1 Ti at 2.723, 1 Ti at 2.764, 1 Si at 2.857", "bader_charge_e": -1.07, "moment_muB": 0.01}, {"element": "Si", "height_ang": 1.03, "neighbours_ang": "1 Si at 2.324, 1 Si at 2.409, 2 Ti at 2.563, 1 Ti at 2.579, 1 Ti at 2.717, 1 Ti at 2.756", "bader_charge_e": -1.0, "moment_muB": -0.0}, {"element": "Ti", "height_ang": 1.08, "neighbours_ang": "1 Si at 2.529, 1 Si at 2.552, 1 Si at 2.569, 1 Si at 2.631, 1 Si at 2.723, 1 Ti at 2.736, 1 Si at 2.756", "bader_charge_e": 1.12, "moment_muB": 0.48}, {"element": "Ti", "height_ang": 1.11, "neighbours_ang": "1 Si at 2.513, 1 Si at 2.537, 1 Si at 2.562, 1 Si at 2.717, 1 Ti at 2.736, 1 Si at 2.764", "bader_charge_e": 1.11, "moment_muB": -0.35}], "cell_ang": [[4.99, 0.0, 0.0], [0.0, 6.506, 0.0], [-1.559, 0.0, 22.237]], "atoms_ang": ["Ti 1.855 4.398 1.004", "Ti 0.640 1.145 1.005", "Si 4.268 3.539 1.001", "Si 3.217 0.286 1.001", "Ti 4.350 5.362 2.817", "Ti 3.135 2.109 2.816", "Si 1.773 6.220 2.818", "Si 0.722 2.967 2.819", "Ti 1.855 4.398 4.636", "Ti 0.640 1.145 4.639", "Si 4.268 3.539 4.633", "Si 3.217 0.286 4.630", "Ti 4.350 5.362 6.440", "Ti 3.135 2.109 6.439", "Si 1.773 6.220 6.450", "Si 0.722 2.967 6.455", "Ti 1.855 4.398 8.264", "Ti 0.640 1.145 8.286", "Si 4.268 3.539 8.281", "Si 3.217 0.286 8.247", "Ti -0.640 5.362 10.009", "Ti 3.135 2.109 10.032", "Si 1.773 6.220 10.088", "Si 0.722 2.967 10.227", "Ti 0.295 4.398 12.393", "Ti 4.071 1.145 12.416", "Si 2.709 3.539 12.198", "Si 1.658 0.286 12.338", "Ti 2.790 5.362 14.139", "Ti 1.576 2.109 14.161", "Si 0.214 6.220 14.178", "Si -0.837 2.967 14.144", "Ti 0.295 4.398 15.986", "Ti -0.919 1.145 15.985", "Si 2.709 3.539 15.970", "Si 1.658 0.286 15.975", "Ti 2.790 5.362 17.786", "Ti 1.576 2.109 17.789", "Si 0.214 6.220 17.795", "Si -0.837 2.967 17.793", "Ti 0.295 4.398 19.609", "Ti -0.919 1.145 19.609", "Si 2.709 3.539 19.606", "Si 1.658 0.286 19.607", "Ti 2.790 5.362 21.421", "Ti 1.576 2.109 21.421", "Si 0.214 6.220 21.424", "Si -0.837 2.967 21.424"]}}, "free_path": "It leapt 1.4 Å sideways between two points, past a ridge that wasn't calculated, so it gives no barrier.", "perfect_crystal_r2SCAN": {"space_group": "Pnma (62)", "unstrained_cell_to_which_the_indices_refer": {"a_ang": 6.506, "b_ang": 3.631, "c_ang": 4.99, "alpha": 90.0, "beta": 90.0, "gamma": 90.0}, "bulk_modulus_at_fixed_shape_and_sites_GPa": 155, "atoms": [{"element": "Ti", "neighbours_ang": "1 Si at 2.561, 4 Si at 2.574, 1 Si at 2.716, 1 Si at 2.755", "bader_charge_e": 1.25}, {"element": "Si", "neighbours_ang": "2 Si at 2.389, 1 Ti at 2.561, 4 Ti at 2.574, 1 Ti at 2.716, 1 Ti at 2.755", "bader_charge_e": -1.25}]}, "notes_on_the_results": {"doubts": ["r²SCAN gave atoms moments of up to 0.57 μB, though the host isn't a magnet. It tends to overstate metals' magnetism."]}, "run_times": ["r²SCAN relaxation of the perfect crystal, in the DFT code (8 atoms): 78 s on 8 vCPUs (AMD EPYC).", "a search of paths of slip on the learned potential PET-MAD (32 atoms): 62 s on 16 vCPUs (AMD EPYC).", "r²SCAN single points of the perfect crystal, in the DFT code (48 atoms): 145 s on 8 vCPUs (AMD EPYC).", "r²SCAN relaxations and single points along a slip, in the DFT code, 25 runs (48 atoms): 174 to 2,600 s each on 16 vCPUs (AMD EPYC).", "PBEsol search for the perfect crystal's volume, in the DFT code (8 atoms): 22 s on 8 vCPUs (AMD EPYC).", "PBEsol single points on r²SCAN's structures, in the DFT code (48 atoms): 246 s on 16 vCPUs (AMD EPYC).", "RPBE search for the perfect crystal's volume, in the DFT code (8 atoms): 38 s on 8 vCPUs (AMD EPYC).", "RPBE single points on r²SCAN's structures, in the DFT code (48 atoms): 457 s on 16 vCPUs (AMD EPYC).", "LDA search for the perfect crystal's volume, in the DFT code (8 atoms): 21 s on 8 vCPUs (AMD EPYC).", "LDA single points on r²SCAN's structures, in the DFT code (48 atoms): 272 s on 16 vCPUs (AMD EPYC)."]}